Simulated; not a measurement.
{"material": "Fm-3m PrH₂(111) on P4₂/mnm MgF₂(110)", "family": "metals on semiconductors and insulators", "design": {"substrate": "MgF2", "film": "PrH2", "fit": 1}, "method": "One abrupt interface between two stoichiometric slabs in vacuum, at 0 K, with the film strained to the substrate. Indices are on the axes of each space group's standard setting. Each crystal was relaxed beforehand in r²SCAN+rVV10 in VASP. The learned potential PET-MAD ranked its faces and endings, and with D3 chose the arrangement, and but for magnetic metals and some other magnets set the film's thinning and inner displacements and each slab's far face, which DFT holds as they are. r²SCAN+rVV10 in our DFT code (PAW, 480 eV, dipole correction) relaxed up to 6 Å on each side of the interface, and the same atoms of each slab alone, for up to three pairs of endings. The values are those of the pair with the highest work of separation less the cost of its two cuts, which is the potential's less what the bare slabs gain in DFT. Band edges are those of the unstrained bulk crystals in HSE06, plus any spin–orbit shift from r²SCAN in VASP, lined up by the atoms' potentials in each slab's middle, and followed to the interface along any field there.", "check_against_measurements": {"summary": "The barriers were compared with published measurements on 249 pairs, whatever face was measured and with a pair's two barriers related by its measured gap, and were 0.45 eV off for electrons and 0.53 for holes (root mean square), with the largest misses on wide gaps. Their differences between two substrates under one metal beat predicting none, though for electrons only narrowly without the gaps of over 5 eV, but those between two metals on one substrate didn't: they were 0.44 eV off against 0.38, though 70% of those measured at 0.2 eV or more had the right sign. The works were compared with those of 62 pairs, mostly from liquid drops on ceramics or glass and then raised by 28% (the median by which the solid metals' calculated surface energies exceed their liquids' measured surface tensions), and were 0.76 J/m² too high on average, most of all on nitrides, SiC and diamond, and their differences were worse than predicting none (1.04 against 0.54 J/m²). The dipole is unchecked. Where two metals' barriers were calculated to differ by 0.65 eV or more, the measured difference was typically a third of that, so a ranking of metals is the calculation's, and may not hold in real contacts. The 25 electron barriers that were calculated at 0.6 eV or less, with 1.5 eV or more for holes, were 0.5 eV too low on average. About a fifth of the library was added after this comparison: most of its magnets, ordered alloys and semimetals, every crystal of over 24 atoms, and those with Pr, Nd or a noble gas. Eleven electron barriers with those metals, seven of them Cr's, were then 0.77 eV off, or 0.43 without Cr on BN, which was 2.2 eV too low. Three more were stopped unfinished.", "properties": {"electron barrier": {"bar": "missed, with an error in a change of substrate of 0.63 eV, against a bar of 0.40 and 1.31 for predicting no change", "least_change_taken_as_resolved": "0.65 eV"}, "hole barrier": {"bar": "missed, with an error in a change of substrate of 0.80 eV, against a bar of 0.40 and 1.71 for predicting no change", "least_change_taken_as_resolved": "0.8 eV"}}, "failed": {"a barrier's change between two metals on one substrate": "an error of 0.44 eV, against a bar of 0.40 and 0.38 for predicting no change", "work of separation": "an error in a change of 1.04 J/m², against a bar of 0.45 and 0.54 for predicting no change"}}, "known_limit": "Against measurements of liquid metals on crystals with a gap, this method's works of separation did worse than predicting no change. They are those of ideal, clean faces, and can be many times the measured ones, above all on diamond, SiC and nitrides.", "warnings": ["The 4f electrons of Pr are held in the core, as for a trivalent atom, by pslibrary's PAW files with an added f projector that was set by agreement with VASP.", "Nothing tests how far the two crystals would react in time, or whether this interface could be grown. Other faces, endings or oxygen contents can give very different values."], "caution": "Some of these results are doubtful; see the notes after them.", "substrate": {"formula": "MgF2", "space_group": "P4_2/mnm", "lattice_lengths_A": [4.586, 4.586, 3.027], "face": "(110)", "cells_in_the_ending": 1, "outer_planes_before_relaxing": "F, Mg₂F₂ at 1.3 Å, F at 2.6 Å", "on_the_relaxed_bare_face": "each element's outermost atom lies at a depth of 0.0 Å for F and 1.1 Å for Mg", "hse06_gap_eV": 9.63, "r2scan_rvv10_gap_without_spin_orbit_coupling_eV": 8.14, "spin_orbit_coupling_included": false, "bare_ionisation_energy_eV": 11.37, "bare_electron_affinity_eV": 1.74}, "film": {"formula": "PrH2", "space_group": "Fm-3m", "lattice_lengths_A": [5.542, 5.542, 5.542], "face": "(111)", "cells_in_the_ending": 1, "outer_planes_before_relaxing": "H, Pr at 0.8 Å, H at 1.6 Å", "on_the_relaxed_bare_face": "each element's outermost atom lies at a depth of 0.0 Å for H and 1.0 Å for Pr", "note": "The lattice lengths are the unstrained crystal's, and the bare levels the strained film's.", "bare_work_function_eV": 2.93}, "fit": "6 cells of PrH₂(111) on 4 of MgF₂(110), with [1-21] along [1-10], in 78.5 Å² and 216 atoms; the film is strained by +3.0% and −4.4% in the plane and +0.3% along its normal", "values": {"electron_barrier_eV": 1.93, "hole_barrier_eV": 7.7, "work_of_separation_J_per_m2": 0.67, "shortest_distance_across_A": 1.94, "interface_dipole_eV": -0.74}, "standard_errors": {}, "definitions": {"electron_barrier_eV": "The substrate's conduction edge less the Fermi level.", "hole_barrier_eV": "The Fermi level less the substrate's valence edge.", "work_of_separation_J_per_m2": "The energy to part the interface into two relaxed slabs, with the film still strained.", "shortest_distance_across_A": "The shortest distance between an atom of the substrate and one of the film.", "interface_dipole_eV": "How far joining raises the film's levels against the substrate's, from where a common vacuum level puts them."}, "search": ["the learned potential PET-MAD, with D3's dispersion, relaxed 32 placings, and has a work of separation of 0.94 J/m² for this one", "MgF₂ ends, before relaxing and in one cell of its face, in F, Mg₂F₂ at 1.3 Å, F at 2.6 Å", "PrH₂ ends, before relaxing and in one cell of its face, in H, Pr at 0.8 Å, H at 1.6 Å", "the potential has no spin, and was given La in place of Pr"], "other_endings": [], "bonding": "shortest distance across 1.94 Å (H–Mg, the film's atom first); contacts within 1.17 times their covalent radii and 0.7 Å of both atoms' shortest: H–Mg 2.5 per nm² at 1.94–1.99 Å, Pr–F 7.6 per nm² at 2.55–3.01 Å, Pr–Mg 1.3 per nm² at 3.67 Å", "structure": {"cell_A": [[0.0, 6.486, 0.0], [-12.107, 0.0, 0.0], [0.0, 0.0, 44.8]], "symbols": "F Mg Mg F F F F Mg Mg F F F F Mg Mg F F F F Mg Mg F F F F Mg Mg F F F F Mg Mg F F F F Mg Mg F F F F Mg Mg F F F F Mg Mg F F F F Mg Mg F F F F Mg Mg F F F F Mg Mg F F F F Mg Mg F F F F Mg Mg F F F F Mg Mg F F F F Mg Mg F F F F Mg Mg F F F F Mg Mg F F F F Mg Mg F F F F Mg Mg F F F F Mg Mg F F F F Mg Mg F F F F Mg Mg F F F F Mg Mg F F F H Pr H H Pr H H Pr H H Pr H H Pr H H Pr H H Pr H H Pr H H Pr H H Pr H H Pr H H Pr H H Pr H H Pr H H Pr H H Pr H H Pr H H Pr H H Pr H H Pr H H Pr H H Pr H H Pr H H Pr H", "substrate_atoms": 144, "positions_from_the_learned_potential_A": [[-9.08, 0.01, 6.62], [-9.08, 3.24, 8.03], [-7.57, 0.0, 7.77], [-7.56, 2.02, 7.82], [-7.56, 4.47, 7.81], [-9.08, 6.48, 9.18], [-9.08, 3.25, 9.94], [-9.08, 0.0, 11.15], [-7.57, 3.24, 11.23], [-7.57, 5.2, 11.19], [-7.57, 1.29, 11.18], [-9.08, 3.24, 12.48], [-9.08, 0.0, 13.17], [-9.08, 3.24, 14.45], [-7.57, 0.0, 14.45], [-7.57, 1.96, 14.45], [-7.57, 4.52, 14.45], [-9.08, 0.0, 15.73], [-9.08, 3.24, 16.41], [-9.08, 0.0, 17.69], [-7.57, 3.24, 17.69], [-7.57, 5.21, 17.69], [-7.57, 1.28, 17.69], [-9.08, 3.24, 18.97], [-9.08, 0.0, 19.65], [-9.08, 3.24, 20.89], [-7.56, 0.01, 20.91], [-7.56, 1.97, 20.96], [-7.57, 4.53, 20.99], [-9.09, 0.06, 22.23], [-9.08, 3.22, 22.88], [-9.08, 0.11, 24.16], [-7.56, 3.34, 24.09], [-7.61, 5.27, 24.12], [-7.54, 1.37, 24.27], [-9.04, 3.29, 25.47], [-6.06, 0.01, 6.62], [-6.05, 3.24, 8.03], [-4.54, 0.0, 7.77], [-4.54, 2.02, 7.82], [-4.54, 4.47, 7.81], [-6.06, 6.48, 9.18], [-6.05, 3.25, 9.94], [-6.05, 0.0, 11.15], [-4.54, 3.24, 11.23], [-4.54, 5.2, 11.19], [-4.54, 1.29, 11.18], [-6.05, 3.24, 12.48], [-6.05, 0.0, 13.17], [-6.05, 3.24, 14.45], [-4.54, 0.0, 14.45], [-4.54, 1.96, 14.45], [-4.54, 4.52, 14.45], [-6.05, 0.0, 15.73], [-6.05, 3.24, 16.41], [-6.05, 0.0, 17.69], [-4.54, 3.24, 17.69], [-4.54, 5.21, 17.69], [-4.54, 1.28, 17.69], [-6.05, 3.24, 18.97], [-6.05, 0.0, 19.65], [-6.05, 3.25, 20.89], [-4.54, 0.0, 20.92], [-4.53, 1.96, 20.98], [-4.54, 4.53, 20.98], [-6.05, 0.03, 22.26], [-6.04, 3.24, 22.88], [-6.07, 0.04, 24.26], [-4.54, 3.23, 24.12], [-4.6, 5.18, 24.27], [-4.48, 1.28, 24.25], [-6.07, 3.27, 25.46], [-3.03, 0.01, 6.62], [-3.02, 3.24, 8.03], [-1.52, 0.0, 7.77], [-1.51, 2.02, 7.82], [-1.51, 4.47, 7.81], [-3.03, 6.48, 9.18], [-3.03, 3.25, 9.94], [-3.03, 0.0, 11.15], [-1.51, 3.24, 11.23], [-1.51, 5.2, 11.19], [-1.51, 1.29, 11.18], [-3.03, 3.24, 12.48], [-3.03, 0.0, 13.17], [-3.03, 3.24, 14.45], [-1.51, 0.0, 14.45], [-1.51, 1.96, 14.45], [-1.51, 4.52, 14.45], [-3.03, 0.0, 15.73], [-3.03, 3.24, 16.41], [-3.03, 0.0, 17.69], [-1.51, 3.24, 17.69], [-1.51, 5.21, 17.69], [-1.51, 1.28, 17.69], [-3.03, 3.24, 18.97], [-3.03, 0.0, 19.65], [-3.03, 3.24, 20.9], [-1.52, 6.48, 20.91], [-1.51, 1.96, 20.99], [-1.52, 4.52, 20.96], [-3.01, 6.45, 22.26], [-3.01, 3.25, 22.91], [-3.04, 6.4, 24.21], [-1.51, 3.17, 24.16], [-1.5, 5.15, 24.37], [-1.52, 1.21, 24.28], [-3.04, 3.23, 25.48], [-0.0, 0.01, 6.62], [-12.1, 3.24, 8.03], [-10.6, 0.0, 7.77], [-10.59, 2.02, 7.82], [-10.59, 4.47, 7.81], [-0.0, 6.48, 9.18], [-0.0, 3.25, 9.94], [-12.11, 0.0, 11.15], [-10.59, 3.24, 11.23], [-10.59, 5.2, 11.19], [-10.59, 1.29, 11.18], [0.0, 3.24, 12.48], [0.0, 0.0, 13.17], [0.0, 3.24, 14.45], [-10.59, 0.0, 14.45], [-10.59, 1.96, 14.45], [-10.59, 4.52, 14.45], [0.0, 0.0, 15.73], [0.0, 3.24, 16.41], [0.0, 0.0, 17.69], [-10.59, 3.24, 17.69], [-10.59, 5.21, 17.69], [-10.59, 1.28, 17.69], [0.0, 3.24, 18.97], [0.0, 0.0, 19.65], [-0.0, 3.25, 20.9], [-10.6, 0.0, 20.9], [-10.61, 1.97, 20.98], [-10.59, 4.53, 20.99], [-0.01, 6.45, 22.25], [-0.02, 3.27, 22.9], [-12.09, 6.43, 24.19], [-10.58, 3.27, 24.11], [-10.52, 5.22, 24.22], [-10.66, 1.32, 24.22], [-12.07, 3.24, 25.47], [-1.4, 0.94, 38.18], [-5.44, 5.2, 37.21], [-3.42, 6.22, 36.41], [-5.43, 5.18, 34.87], [-3.41, 6.2, 33.98], [-1.4, 0.73, 33.11], [-3.43, 6.2, 31.55], [-1.39, 0.7, 30.68], [-5.44, 4.97, 29.79], [-1.37, 0.61, 28.22], [-1.41, 4.9, 27.38], [-3.22, 6.16, 26.22], [-5.44, 0.94, 38.18], [-9.47, 5.2, 37.21], [-7.46, 6.22, 36.41], [-9.47, 5.18, 34.87], [-7.45, 6.2, 33.98], [-5.43, 0.73, 33.11], [-7.45, 6.18, 31.55], [-5.45, 0.71, 30.66], [-9.46, 4.98, 29.81], [-5.49, 0.6, 28.22], [-5.38, 4.93, 27.42], [-9.15, 0.39, 26.06], [-3.42, 4.18, 38.18], [-7.45, 1.96, 37.21], [-5.44, 2.98, 36.41], [-7.45, 1.94, 34.87], [-5.43, 2.96, 33.98], [-3.41, 3.97, 33.11], [-5.43, 2.94, 31.53], [-3.41, 3.98, 30.71], [-7.46, 1.75, 29.72], [-3.38, 3.95, 28.24], [-3.45, 1.68, 27.53], [-5.46, 2.73, 28.03], [-9.47, 0.94, 38.18], [-1.4, 5.2, 37.21], [-11.5, 6.22, 36.41], [-1.4, 5.18, 34.87], [-11.49, 6.2, 33.98], [-9.47, 0.73, 33.11], [-11.47, 6.19, 31.55], [-9.45, 0.72, 30.7], [-1.39, 4.95, 29.74], [-9.43, 0.62, 28.32], [-9.45, 4.98, 27.47], [-11.87, 6.21, 26.16], [-7.46, 4.18, 38.18], [-11.49, 1.96, 37.21], [-9.48, 2.98, 36.41], [-11.49, 1.94, 34.87], [-9.47, 2.96, 33.98], [-7.45, 3.97, 33.11], [-9.46, 2.95, 31.53], [-7.44, 3.97, 30.69], [-11.49, 1.74, 29.8], [-7.44, 4.0, 28.15], [-7.48, 1.73, 27.35], [-9.47, 2.75, 28.07], [-11.49, 4.18, 38.18], [-3.42, 1.96, 37.21], [-1.41, 2.98, 36.41], [-3.42, 1.94, 34.87], [-1.4, 2.96, 33.98], [-11.49, 3.97, 33.11], [-1.4, 2.93, 31.54], [-11.49, 3.97, 30.7], [-3.41, 1.74, 29.85], [-11.49, 3.97, 28.2], [-11.44, 1.69, 27.47], [-1.39, 2.67, 27.62]], "relaxed_positions_A": [[-9.08, 0.01, 6.62], [-9.08, 3.24, 8.03], [-7.57, 0.0, 7.77], [-7.56, 2.02, 7.82], [-7.56, 4.47, 7.81], [-9.08, 6.48, 9.18], [-9.08, 3.25, 9.94], [-9.08, 0.0, 11.15], [-7.57, 3.24, 11.23], [-7.57, 5.2, 11.19], [-7.57, 1.29, 11.18], [-9.08, 3.24, 12.48], [-9.08, 0.0, 13.17], [-9.08, 3.24, 14.45], [-7.57, 0.0, 14.45], [-7.57, 1.96, 14.45], [-7.57, 4.52, 14.45], [-9.08, 0.0, 15.73], [-9.08, 3.24, 16.41], [-9.08, 0.0, 17.69], [-7.57, 3.24, 17.69], [-7.57, 5.21, 17.69], [-7.57, 1.28, 17.69], [-9.08, 3.24, 18.97], [-9.08, 0.0, 19.65], [-9.08, 3.25, 20.91], [-7.56, 0.02, 20.96], [-7.56, 1.98, 20.91], [-7.57, 4.54, 20.95], [-9.1, 0.1, 22.22], [-9.09, 3.23, 22.86], [-9.07, 0.13, 24.19], [-7.56, 3.38, 24.11], [-7.61, 5.31, 24.04], [-7.57, 1.42, 24.23], [-9.05, 3.44, 25.41], [-6.06, 0.01, 6.62], [-6.05, 3.24, 8.03], [-4.54, 0.0, 7.77], [-4.54, 2.02, 7.82], [-4.54, 4.47, 7.81], [-6.06, 6.48, 9.18], [-6.05, 3.25, 9.94], [-6.05, 0.0, 11.15], [-4.54, 3.24, 11.23], [-4.54, 5.2, 11.19], [-4.54, 1.29, 11.18], [-6.05, 3.24, 12.48], [-6.05, 0.0, 13.17], [-6.05, 3.24, 14.45], [-4.54, 0.0, 14.45], [-4.54, 1.96, 14.45], [-4.54, 4.52, 14.45], [-6.05, 0.0, 15.73], [-6.05, 3.24, 16.41], [-6.05, 0.0, 17.69], [-4.54, 3.24, 17.69], [-4.54, 5.21, 17.69], [-4.54, 1.28, 17.69], [-6.05, 3.24, 18.97], [-6.05, 0.0, 19.65], [-6.05, 3.25, 20.92], [-4.54, 0.01, 20.97], [-4.53, 1.97, 20.94], [-4.54, 4.53, 20.95], [-6.05, 0.07, 22.26], [-6.05, 3.25, 22.87], [-6.07, 0.07, 24.33], [-4.56, 3.23, 24.15], [-4.58, 5.19, 24.18], [-4.48, 1.28, 24.18], [-6.1, 3.38, 25.45], [-3.03, 0.01, 6.62], [-3.02, 3.24, 8.03], [-1.52, 0.0, 7.77], [-1.51, 2.02, 7.82], [-1.51, 4.47, 7.81], [-3.03, 6.48, 9.18], [-3.03, 3.25, 9.94], [-3.03, 0.0, 11.15], [-1.51, 3.24, 11.23], [-1.51, 5.2, 11.19], [-1.51, 1.29, 11.18], [-3.03, 3.24, 12.48], [-3.03, 0.0, 13.17], [-3.03, 3.24, 14.45], [-1.51, 0.0, 14.45], [-1.51, 1.96, 14.45], [-1.51, 4.52, 14.45], [-3.03, 0.0, 15.73], [-3.03, 3.24, 16.41], [-3.03, 0.0, 17.69], [-1.51, 3.24, 17.69], [-1.51, 5.21, 17.69], [-1.51, 1.28, 17.69], [-3.03, 3.24, 18.97], [-3.03, 0.0, 19.65], [-3.02, 3.25, 20.94], [-1.52, 6.49, 20.94], [-1.51, 1.96, 20.94], [-1.51, 4.53, 20.92], [-3.0, 6.45, 22.26], [-2.99, 3.25, 22.92], [-3.05, 6.4, 24.26], [-1.51, 3.16, 24.26], [-1.51, 5.14, 24.36], [-1.52, 1.21, 24.31], [-3.13, 3.22, 25.5], [-0.0, 0.01, 6.62], [-12.1, 3.24, 8.03], [-10.6, 0.0, 7.77], [-10.59, 2.02, 7.82], [-10.59, 4.47, 7.81], [-0.0, 6.48, 9.18], [-0.0, 3.25, 9.94], [-12.11, 0.0, 11.15], [-10.59, 3.24, 11.23], [-10.59, 5.2, 11.19], [-10.59, 1.29, 11.18], [0.0, 3.24, 12.48], [0.0, 0.0, 13.17], [0.0, 3.24, 14.45], [-10.59, 0.0, 14.45], [-10.59, 1.96, 14.45], [-10.59, 4.52, 14.45], [0.0, 0.0, 15.73], [0.0, 3.24, 16.41], [0.0, 0.0, 17.69], [-10.59, 3.24, 17.69], [-10.59, 5.21, 17.69], [-10.59, 1.28, 17.69], [0.0, 3.24, 18.97], [0.0, 0.0, 19.65], [-0.01, 3.25, 20.94], [-10.6, 0.01, 20.94], [-10.61, 1.98, 20.93], [-10.6, 4.54, 20.95], [-0.02, 6.47, 22.26], [-0.04, 3.26, 22.91], [-12.09, 6.43, 24.24], [-10.58, 3.3, 24.12], [-10.53, 5.25, 24.15], [-10.66, 1.34, 24.21], [-11.99, 3.28, 25.47], [-1.38, 0.9, 38.09], [-5.41, 5.16, 37.12], [-3.4, 6.18, 36.32], [-5.41, 5.14, 34.79], [-3.39, 6.16, 33.89], [-1.37, 0.68, 33.02], [-3.39, 6.15, 31.51], [-1.37, 0.64, 30.67], [-5.41, 4.88, 29.8], [-1.38, 0.57, 28.29], [-1.37, 4.87, 27.5], [-3.17, 6.11, 26.28], [-5.41, 0.9, 38.09], [-9.45, 5.16, 37.12], [-7.44, 6.18, 36.32], [-9.44, 5.14, 34.79], [-7.42, 6.16, 33.89], [-5.41, 0.68, 33.02], [-7.43, 6.12, 31.51], [-5.42, 0.62, 30.69], [-9.44, 4.87, 29.79], [-5.44, 0.52, 28.3], [-5.37, 4.88, 27.48], [-9.16, 0.36, 26.12], [-3.4, 4.14, 38.09], [-7.43, 1.92, 37.12], [-5.42, 2.94, 36.32], [-7.43, 1.9, 34.79], [-5.41, 2.92, 33.89], [-3.39, 3.93, 33.02], [-5.4, 2.87, 31.46], [-3.35, 3.95, 30.68], [-7.42, 1.7, 29.79], [-3.35, 3.89, 28.25], [-3.42, 1.62, 27.57], [-5.43, 2.65, 27.88], [-9.45, 0.9, 38.09], [-1.38, 5.16, 37.12], [-11.47, 6.18, 36.32], [-1.37, 5.14, 34.79], [-11.46, 6.16, 33.89], [-9.44, 0.68, 33.02], [-11.46, 6.15, 31.5], [-9.43, 0.62, 30.69], [-1.36, 4.92, 29.8], [-9.44, 0.52, 28.36], [-9.43, 4.91, 27.46], [-11.89, 6.19, 26.21], [-7.43, 4.14, 38.09], [-11.46, 1.92, 37.12], [-9.45, 2.94, 36.32], [-11.46, 1.9, 34.79], [-9.44, 2.92, 33.89], [-7.42, 3.93, 33.02], [-9.45, 2.87, 31.46], [-7.42, 3.93, 30.69], [-11.44, 1.71, 29.83], [-7.43, 3.93, 28.15], [-7.44, 1.57, 27.46], [-9.47, 2.67, 27.8], [-11.47, 4.14, 38.09], [-3.39, 1.92, 37.12], [-1.38, 2.94, 36.32], [-3.39, 1.9, 34.79], [-1.37, 2.92, 33.89], [-11.46, 3.93, 33.02], [-1.37, 2.88, 31.49], [-11.49, 3.94, 30.68], [-3.42, 1.71, 29.87], [-11.48, 3.91, 28.23], [-11.47, 1.63, 27.53], [-1.4, 2.57, 27.19]], "largest_force_eV_per_A": 0.036}, "notes_on_the_results": {"warnings": ["The joined cell has rearranged, moving an atom of H in PrH₂ by 2.0 Å, and another search could end elsewhere."]}, "run_times": ["structure search with the learned potential PET-MAD and D3 (216 atoms): 275 s on 16 vCPUs (AMD EPYC).", "r²SCAN+rVV10 potentials and edges of a bulk crystal in our DFT code (6 atoms): 3 s on 16 vCPUs (AMD EPYC).", "HSE06 band edges of a bulk crystal in our DFT code (6 atoms): 5 s on 16 vCPUs (Intel Xeon).", "r²SCAN+rVV10 relaxation of a slab in our DFT code, 3 runs (72 to 216 atoms): 107 to 858 s each on 16 vCPUs (AMD EPYC, Intel Xeon).", "r²SCAN+rVV10 single point of a slab in our DFT code (216 atoms): 354 s on 60 vCPUs (Intel Xeon).", "r²SCAN+rVV10 single point of a slab in our DFT code, 2 runs (72 to 144 atoms): 58 to 219 s each on 16 vCPUs (Intel Xeon)."]}